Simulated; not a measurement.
{"material": "P4/nmm BaHfN₂(001) on R-3m SrCN₂(01-12)", "family": "junctions of semiconductors and insulators", "design": {"substrate": "SrCN2", "film": "BaHfN2", "fit": 1}, "method": "One abrupt interface between two stoichiometric slabs in vacuum, at 0 K, with the film strained to the substrate. Indices are on the axes of each space group's standard setting. Each crystal was relaxed beforehand in r²SCAN+rVV10 in VASP. The learned potential PET-MAD ranked its faces and endings, and with D3 chose the arrangement, and but for magnetic metals and some other magnets set the film's thinning and inner displacements and each slab's far face, which DFT holds as they are. r²SCAN+rVV10 in our DFT code (PAW, 480 eV, dipole correction) relaxed up to 6 Å on each side of the interface, and the same atoms of each slab alone, for up to three pairs of endings. The values are those of the pair with the highest work of separation less the cost of its two cuts, which is the potential's less what the bare slabs gain in DFT. Band edges are those of the unstrained bulk crystals in HSE06, plus any spin–orbit shift from r²SCAN in VASP, lined up by the atoms' potentials in each slab's middle, and followed to the interface along any field there.", "check_against_measurements": {"summary": "The valence offsets were compared with published measurements on 103 pairs, whatever face was measured, and the conduction offsets on 40, many of them derived from measured gaps. They were 0.91 and 0.93 eV off (root mean square). Half of the valence offsets were within 0.38 eV, but 19 missed by over 1 eV, and the worst by 3.9 eV. Sorted afterwards, those with a face that is said to be made neutral by a partly filled plane, or with a warning of a field, did no better than predicting no change, and those with a gap of over 6 eV were about 1.2 eV off. The work and the dipole are unchecked. About a fifth of the library was added after this comparison: most of its magnets, ordered alloys and semimetals, every crystal of over 24 atoms, and those with Pr, Nd or a noble gas.", "properties": {"valence offset": {"bar": "missed, with a mean error in a change of 0.92 eV, against a bar of 0.35 and 1.76 for predicting no change", "least_change_taken_as_resolved": "0.95 eV"}, "conduction offset": {"bar": "missed, with a mean error in a change of 0.70 eV, against a bar of 0.35 and 1.42 for predicting no change", "least_change_taken_as_resolved": "0.95 eV"}}}, "known_limit": "Our DFT code often warns that a k-mesh, which is shifted off Γ, lacks the crystal's symmetry. For 107 bulk crystals with that warning, the HSE06 gaps were within 0.1 eV of VASP's. Its effect on the slabs is untested.", "warnings": ["Nothing tests how far the two crystals would react in time, or whether this interface could be grown. Other faces, endings or oxygen contents can give very different values."], "caution": "Some of these results are doubtful; see the notes after them.", "substrate": {"formula": "SrCN2", "space_group": "R-3m", "lattice_lengths_A": [3.952, 3.952, 15.122], "face": "(01-12)", "cells_in_the_ending": 1, "outer_planes_before_relaxing": "N, SrC at 0.5 Å, N at 1.0 Å", "on_the_relaxed_bare_face": "each element's outermost atom lies at a depth of 0.0 Å for N, 0.4 Å for C and 0.4 Å for Sr", "hse06_gap_eV": 4.41, "r2scan_rvv10_gap_without_spin_orbit_coupling_eV": 3.46, "spin_orbit_coupling_included": true, "bare_ionisation_energy_eV": 5.08, "bare_electron_affinity_eV": 0.68}, "film": {"formula": "BaHfN2", "space_group": "P4/nmm", "lattice_lengths_A": [4.123, 4.123, 8.356], "face": "(001)", "cells_in_the_ending": 1, "outer_planes_before_relaxing": "BaN, Hf at 2.2 Å, N₂ at 2.9 Å", "on_the_relaxed_bare_face": "each element's outermost atom lies at a depth of 0.0 Å for Ba, 0.3 Å for N and 2.3 Å for Hf", "note": "The lattice lengths are the unstrained crystal's, and the bare levels the strained film's.", "hse06_gap_eV": 2.14, "r2scan_rvv10_gap_without_spin_orbit_coupling_eV": 1.6, "spin_orbit_coupling_included": true, "bare_ionisation_energy_eV": 2.29, "bare_electron_affinity_eV": 0.15}, "fit": "4 cells of BaHfN₂(001) on 3 of SrCN₂(01-12), with [100] along [2-1-10], in 65.6 Å² and 168 atoms; the film is strained by +0.7% and −4.1% in the plane and +2.2% along its normal", "values": {"valence_offset_eV": 1.85, "conduction_offset_eV": -0.41, "work_of_separation_J_per_m2": 0.71, "shortest_distance_across_A": 2.74, "interface_dipole_eV": -0.94, "alignment": "straddling (type I), with the lower conduction edge in BaHfN₂ and the higher valence edge in BaHfN₂"}, "standard_errors": {}, "definitions": {"valence_offset_eV": "The film's valence edge less the substrate's.", "conduction_offset_eV": "The film's conduction edge less the substrate's.", "work_of_separation_J_per_m2": "The energy to part the interface into two relaxed slabs, with the film still strained.", "shortest_distance_across_A": "The shortest distance between an atom of the substrate and one of the film.", "interface_dipole_eV": "How far joining raises the film's levels against the substrate's, from where a common vacuum level puts them."}, "search": ["the learned potential PET-MAD, with D3's dispersion, relaxed 32 placings, and has a work of separation of 0.88 J/m² for this one", "SrCN₂ ends, before relaxing and in one cell of its face, in N, SrC at 0.5 Å, N at 1.0 Å", "BaHfN₂ ends, before relaxing and in one cell of its face, in BaN, Hf at 2.2 Å, N₂ at 2.9 Å"], "other_endings": [], "bonding": "shortest distance across 2.74 Å (Ba–N, the film's atom first); contacts within 1.17 times their covalent radii and 0.7 Å of both atoms' shortest: Ba–N 6.1 per nm² at 2.74–3.05 Å, N–Sr 3.0 per nm² at 2.82–2.86 Å, Ba–C 4.6 per nm² at 2.97–3.28 Å, Ba–Sr 3.0 per nm² at 3.66 Å", "structure": {"cell_A": [[3.952, 0.0, 0.0], [0.0, 16.599, 0.0], [0.0, 0.0, 56.0]], "symbols": "N Sr C N N Sr C N N Sr C N N Sr C N N Sr C N N Sr C N N Sr C N N Sr C N N Sr C N N Sr C N N Sr C N N Sr C N N Sr C N N Sr C N N Sr C N N Sr C N N Sr C N N Sr C N Ba N Hf N N Hf N Ba Ba N Hf N N Hf N Ba Ba N Hf N N Hf N Ba Ba N Hf N N Hf N Ba Ba N Hf N N Hf N Ba Ba N Hf N N Hf N Ba Ba N Hf N N Hf N Ba Ba N Hf N N Hf N Ba Ba N Hf N N Hf N Ba Ba N Hf N N Hf N Ba Ba N Hf N N Hf N Ba Ba N Hf N N Hf N Ba", "substrate_atoms": 72, "positions_from_the_learned_potential_A": [[0.0, 2.3, 6.96], [1.98, 3.84, 7.36], [0.0, 1.14, 7.31], [0.0, 16.56, 7.69], [1.98, 3.76, 9.92], [0.0, 5.4, 10.36], [1.98, 2.62, 10.39], [1.98, 1.5, 10.87], [3.95, 5.19, 12.99], [1.98, 1.3, 13.5], [0.0, 4.07, 13.5], [0.0, 2.94, 14.0], [1.98, 1.07, 16.11], [0.0, 2.71, 16.61], [1.98, 5.48, 16.61], [1.98, 4.35, 17.12], [3.95, 2.55, 19.27], [1.98, 4.15, 19.66], [3.95, 1.42, 19.74], [3.95, 0.29, 20.22], [1.97, 4.18, 22.49], [3.95, 0.2, 22.78], [1.97, 3.0, 22.83], [1.97, 1.82, 23.16], [0.0, 7.83, 6.96], [1.98, 9.38, 7.36], [0.0, 6.67, 7.31], [0.0, 5.49, 7.69], [1.98, 9.29, 9.92], [0.0, 10.93, 10.36], [1.98, 8.16, 10.39], [1.98, 7.03, 10.87], [3.95, 10.72, 12.99], [1.98, 6.83, 13.5], [0.0, 9.6, 13.5], [0.0, 8.48, 14.0], [1.98, 6.6, 16.11], [0.0, 8.24, 16.61], [1.98, 11.01, 16.61], [1.98, 9.89, 17.12], [3.95, 8.17, 19.33], [1.98, 9.82, 19.75], [3.95, 7.0, 19.66], [0.0, 5.82, 20.02], [1.98, 9.69, 22.79], [3.95, 5.82, 22.49], [1.97, 8.47, 22.94], [1.97, 7.26, 23.14], [0.0, 13.37, 6.96], [1.98, 14.91, 7.36], [0.0, 12.2, 7.31], [0.0, 11.02, 7.69], [1.98, 14.82, 9.92], [0.0, 16.46, 10.36], [1.98, 13.69, 10.39], [1.98, 12.56, 10.87], [3.95, 16.25, 12.99], [1.98, 12.36, 13.5], [0.0, 15.13, 13.5], [0.0, 14.01, 14.0], [1.98, 12.13, 16.11], [0.0, 13.78, 16.61], [1.98, 16.54, 16.61], [1.98, 15.42, 17.12], [3.95, 13.6, 19.29], [1.98, 15.28, 19.68], [3.95, 12.5, 19.82], [3.95, 11.39, 20.36], [1.97, 15.26, 22.34], [0.0, 11.4, 22.96], [1.97, 14.09, 22.68], [1.98, 12.94, 23.1], [0.0, 7.69, 49.04], [1.97, 9.77, 48.64], [1.97, 9.77, 46.67], [3.95, 9.77, 45.79], [1.98, 7.69, 46.03], [3.95, 7.7, 45.18], [3.95, 7.7, 43.19], [1.97, 9.77, 42.94], [3.95, 7.7, 40.37], [1.97, 9.77, 40.12], [1.97, 9.77, 38.13], [3.95, 9.77, 37.28], [1.97, 7.7, 37.49], [3.95, 7.7, 36.64], [3.95, 7.7, 34.65], [1.97, 9.77, 34.4], [3.95, 7.7, 31.83], [1.97, 9.77, 31.58], [1.97, 9.79, 29.59], [3.95, 9.78, 28.76], [1.98, 7.71, 29.03], [3.95, 7.68, 28.18], [3.95, 7.63, 26.24], [1.97, 9.56, 25.77], [0.0, 3.54, 49.04], [1.97, 5.62, 48.64], [1.97, 5.62, 46.67], [3.95, 5.62, 45.79], [1.98, 3.54, 46.03], [3.95, 3.55, 45.18], [3.95, 3.55, 43.19], [1.97, 5.62, 42.94], [3.95, 3.55, 40.37], [1.97, 5.62, 40.12], [1.97, 5.62, 38.13], [3.95, 5.62, 37.28], [1.97, 3.55, 37.49], [3.95, 3.55, 36.64], [3.95, 3.55, 34.65], [1.97, 5.62, 34.4], [3.95, 3.55, 31.83], [1.97, 5.62, 31.58], [1.97, 5.62, 29.62], [3.95, 5.63, 28.84], [1.98, 3.54, 29.02], [3.95, 3.58, 28.16], [3.95, 3.67, 26.21], [1.98, 5.64, 25.71], [0.0, 15.99, 49.04], [1.97, 1.47, 48.64], [1.97, 1.47, 46.67], [3.95, 1.47, 45.79], [1.98, 15.99, 46.03], [3.95, 16.0, 45.18], [3.95, 16.0, 43.19], [1.97, 1.47, 42.94], [3.95, 16.0, 40.37], [1.97, 1.47, 40.12], [1.97, 1.47, 38.13], [3.95, 1.47, 37.28], [1.97, 16.0, 37.49], [3.95, 16.0, 36.64], [3.95, 16.0, 34.65], [1.97, 1.47, 34.4], [3.95, 16.0, 31.83], [1.97, 1.47, 31.58], [1.97, 1.46, 29.59], [3.95, 1.47, 28.73], [1.98, 15.98, 28.93], [3.95, 16.0, 28.03], [3.95, 16.06, 26.06], [1.97, 1.63, 25.87], [0.0, 11.84, 49.04], [1.97, 13.92, 48.64], [1.97, 13.92, 46.67], [3.95, 13.92, 45.79], [1.98, 11.84, 46.03], [3.95, 11.85, 45.18], [3.95, 11.85, 43.19], [1.97, 13.92, 42.94], [3.95, 11.85, 40.37], [1.97, 13.92, 40.12], [1.97, 13.92, 38.13], [3.95, 13.92, 37.28], [1.97, 11.85, 37.49], [3.95, 11.85, 36.64], [3.95, 11.85, 34.65], [1.97, 13.92, 34.4], [3.95, 11.85, 31.83], [1.97, 13.92, 31.58], [1.97, 13.91, 29.56], [3.95, 13.91, 28.69], [1.98, 11.85, 28.92], [3.95, 11.82, 28.02], [3.95, 11.73, 26.05], [1.98, 13.9, 25.7]], "relaxed_positions_A": [[0.0, 2.3, 6.96], [1.98, 3.84, 7.36], [0.0, 1.14, 7.31], [0.0, 16.56, 7.69], [1.98, 3.76, 9.92], [0.0, 5.4, 10.36], [1.98, 2.62, 10.39], [1.98, 1.5, 10.87], [3.95, 5.19, 12.99], [1.98, 1.3, 13.5], [0.0, 4.07, 13.5], [0.0, 2.94, 14.0], [1.98, 1.07, 16.11], [0.0, 2.71, 16.61], [1.98, 5.48, 16.61], [1.98, 4.35, 17.12], [3.95, 2.45, 19.2], [1.98, 4.05, 19.66], [3.95, 1.33, 19.72], [3.95, 0.21, 20.23], [1.98, 4.04, 22.31], [3.95, 0.02, 22.92], [1.98, 2.85, 22.63], [1.98, 1.68, 22.96], [0.0, 7.83, 6.96], [1.98, 9.38, 7.36], [0.0, 6.67, 7.31], [0.0, 5.49, 7.69], [1.98, 9.29, 9.92], [0.0, 10.93, 10.36], [1.98, 8.16, 10.39], [1.98, 7.03, 10.87], [3.95, 10.72, 12.99], [1.98, 6.83, 13.5], [0.0, 9.6, 13.5], [0.0, 8.48, 14.0], [1.98, 6.6, 16.11], [0.0, 8.24, 16.61], [1.98, 11.01, 16.61], [1.98, 9.89, 17.12], [3.95, 8.07, 19.26], [1.98, 9.73, 19.79], [3.95, 6.9, 19.63], [-0.0, 5.72, 20.0], [1.98, 9.57, 22.56], [3.95, 5.64, 22.51], [1.98, 8.34, 22.73], [1.98, 7.14, 22.93], [0.0, 13.37, 6.96], [1.98, 14.91, 7.36], [0.0, 12.2, 7.31], [0.0, 11.02, 7.69], [1.98, 14.82, 9.92], [0.0, 16.46, 10.36], [1.98, 13.69, 10.39], [1.98, 12.56, 10.87], [3.95, 16.25, 12.99], [1.98, 12.36, 13.5], [0.0, 15.13, 13.5], [0.0, 14.01, 14.0], [1.98, 12.13, 16.11], [0.0, 13.78, 16.61], [1.98, 16.54, 16.61], [1.98, 15.42, 17.12], [3.95, 13.55, 19.24], [1.98, 15.23, 19.71], [3.95, 12.43, 19.75], [3.95, 11.32, 20.27], [1.98, 15.15, 22.3], [-0.0, 11.27, 22.95], [1.98, 13.94, 22.54], [1.98, 12.77, 22.88], [0.0, 7.68, 48.75], [1.97, 9.75, 48.35], [1.98, 9.75, 46.38], [3.95, 9.76, 45.5], [1.98, 7.68, 45.74], [3.95, 7.68, 44.89], [3.95, 7.68, 42.9], [1.98, 9.76, 42.65], [3.95, 7.68, 40.08], [1.98, 9.76, 39.83], [1.98, 9.76, 37.84], [3.95, 9.76, 36.99], [1.98, 7.68, 37.2], [3.95, 7.68, 36.35], [3.95, 7.68, 34.36], [1.98, 9.76, 34.11], [3.95, 7.68, 31.54], [1.98, 9.76, 31.29], [1.98, 9.78, 29.31], [3.95, 9.77, 28.47], [1.98, 7.69, 28.75], [3.95, 7.67, 27.92], [3.95, 7.62, 25.97], [1.98, 9.51, 25.58], [0.0, 3.53, 48.75], [1.97, 5.6, 48.35], [1.98, 5.6, 46.38], [3.95, 5.61, 45.5], [1.98, 3.53, 45.74], [3.95, 3.53, 44.89], [3.95, 3.53, 42.9], [1.98, 5.61, 42.65], [3.95, 3.53, 40.08], [1.98, 5.61, 39.83], [1.98, 5.61, 37.84], [3.95, 5.61, 36.99], [1.98, 3.53, 37.2], [3.95, 3.53, 36.35], [3.95, 3.53, 34.36], [1.98, 5.61, 34.11], [3.95, 3.53, 31.54], [1.98, 5.61, 31.29], [1.98, 5.61, 29.34], [3.95, 5.61, 28.55], [1.98, 3.52, 28.72], [3.95, 3.57, 27.89], [3.95, 3.66, 25.93], [1.98, 5.65, 25.59], [0.0, 15.98, 48.75], [1.97, 1.45, 48.35], [1.98, 1.45, 46.38], [3.95, 1.46, 45.5], [1.98, 15.98, 45.74], [3.95, 15.98, 44.89], [3.95, 15.98, 42.9], [1.98, 1.46, 42.65], [3.95, 15.98, 40.08], [1.98, 1.46, 39.83], [1.98, 1.46, 37.84], [3.95, 1.46, 36.99], [1.98, 15.98, 37.2], [3.95, 15.98, 36.35], [3.95, 15.98, 34.36], [1.98, 1.46, 34.11], [3.95, 15.98, 31.54], [1.98, 1.46, 31.29], [1.98, 1.44, 29.3], [3.95, 1.45, 28.42], [1.98, 15.97, 28.6], [3.95, 15.98, 27.73], [3.95, 16.04, 25.72], [1.98, 1.67, 25.69], [0.0, 11.83, 48.75], [1.97, 13.9, 48.35], [1.98, 13.9, 46.38], [3.95, 13.91, 45.5], [1.98, 11.83, 45.74], [3.95, 11.83, 44.89], [3.95, 11.83, 42.9], [1.98, 13.91, 42.65], [3.95, 11.83, 40.08], [1.98, 13.91, 39.83], [1.98, 13.91, 37.84], [3.95, 13.91, 36.99], [1.98, 11.83, 37.2], [3.95, 11.83, 36.35], [3.95, 11.83, 34.36], [1.98, 13.91, 34.11], [3.95, 11.83, 31.54], [1.98, 13.91, 31.29], [1.98, 13.9, 29.27], [3.95, 13.9, 28.36], [1.98, 11.84, 28.61], [3.95, 11.8, 27.74], [3.95, 11.7, 25.74], [1.98, 13.87, 25.51]], "largest_force_eV_per_A": 0.188}, "notes_on_the_results": {"warnings": ["Alone, the slab of BaHfN₂ has states deep in its gap, as a face that isn't fully reconstructed does. Its bare levels, the dipole and the work may therefore be far from a real surface's, and so may the line-up where the crystals hardly bond."]}, "run_times": ["structure search with the learned potential PET-MAD and D3 (168 atoms): 495 s on 16 vCPUs (AMD EPYC).", "r²SCAN+rVV10 potentials and edges of a bulk crystal in our DFT code, 2 runs (4 to 8 atoms): 6 to 8 s each on 16 vCPUs (AMD EPYC).", "HSE06 band edges of a bulk crystal in our DFT code, 2 runs (4 to 8 atoms): 6 to 8 s each on 16 vCPUs (AMD EPYC, Intel Xeon).", "r²SCAN+rVV10 relaxation of a slab in our DFT code, 3 runs (72 to 168 atoms): 73 to 2,594 s each on 16 vCPUs (Intel Xeon).", "r²SCAN+rVV10 single point of a slab in our DFT code, 3 runs (72 to 168 atoms): 53 to 558 s each on 16 vCPUs (Intel Xeon)."]}